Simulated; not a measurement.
{"formula": "Ra2MgCl6", "space_group": "P2_1/c", "property": "Bader charges", "method": {"name": "r²SCAN+rVV10, with Bader's analysis of the density", "program": "our DFT code", "known_error": "In our tests on over 100 crystals, our DFT code's and VASP's mean charges of an element differed by 0.01 e in the median, and by about 0.3 e at most, in perchlorates, where our DFT code's match a calculation with all the electrons."}, "notes": ["A Bader charge is not an oxidation state: in a salt it's usually smaller, and in an alloy it also counts how the atoms share the space.", "Our own script averages the atoms' charges, and gives any maximum of the density on a bond between two like atoms of a non-metal or metalloid to those atoms.", "The values leave out spin–orbit coupling.", "The remaining notes are on the crystal's structure and ground state.", "Nearly all the compounds of Ra from which the hull is built are copies of like elements' compounds, so a missing competing phase is likelier than usual.", "The gap of a halide in r²SCAN+rVV10 is typically 25 to 35% too narrow, by our tests."], "values": {"mean_charges_e": {"Ra": 1.67, "Mg": 1.73, "Cl": -0.84}, "mean_basin_volumes_Å3": {"Ra": 30.2, "Mg": 5.2, "Cl": 29.3}}, "structure": {"cell": {"a": 6.993, "b": 6.97, "c": 12.091, "beta": 125.12}, "sites": [["Ra", "4e", 0.2575, 0.0329, 0.7512], ["Mg", "2a", 0, 0, 0], ["Cl", "4e", 0.2018, -0.0034, 0.2469], ["Cl", "4e", 0.2398, 0.7242, 0.0217], ["Cl", "4e", 0.2989, 0.2192, 0.025]], "relaxed_in": "r²SCAN+rVV10", "starting_structure": "a guess, made by putting other elements into another crystal's structure, with its cell estimated from like compounds, by learned potentials and a fit to DFT's volumes"}, "ground_state": {"method": "r²SCAN+rVV10", "program": "our DFT code", "energy_above_hull_meV_per_atom": 3, "magnetic_order": "none"}, "run_times": {"this_property": ["Our DFT code, r²SCAN+rVV10 single point with Bader charges (18 atoms, 90 k-points): 42 s on 16 vCPUs (Intel Xeon)."]}}